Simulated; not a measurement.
{"reaction": "Mo((CH3)3CN)2(N(CH3)2)2 + SiH2Cl2 → Mo((CH3)3CN)2(N(CH3)2)(SiHCl2) + HN(CH3)2", "what": "Silylation in the gas: the SiHCl2 of SiH2Cl2 takes the place of N(CH3)2 on Mo, and that leaves with its H.", "abbreviations": {"(CH3)3CN": "tert-butylimido, bound by N"}, "about": "One reaction of two uncharged molecules in the gas. The first is a precursor for atomic layer or chemical vapour deposition, a fragment of one or the product of its earlier exchanges, and the other a co-reactant, etchant, by-product or radical that it may meet. Such reactions run where doses overlap, and are only analogues of those on a surface. The reaction was listed by rule, so the same pair may react faster in another way, and its molecules may never have been made. Each is taken as a monomer, though some, such as BH3 and many of Al's, dimerise. Formulas show which atoms are joined, and no multiple bonds.", "method": {"program": "PySCF 2.15.1, in Gaussian basis sets with density fitting. Elements beyond Kr have scalar-relativistic core potentials, and lighter ones no relativity.", "search": "The learned potential OrbMol-v2 searched each molecule's shapes, conformers and spins. It sought the path from random guesses with the bonds half made, and by drawing the free molecules together, and followed each saddle down on both sides. Isomers of one complex are taken to interconvert freely.", "structures": "The lowest few forms of each molecule and the lowest path's saddles were relaxed in ωB97X-D3(BJ), in def2-TZVP with def2-SVP on C and H. So were that path's intermediates, and the reactants' complex and the deepest one where the potential binds them by over 34 kJ/mol, in one whole spin. That functional also gave the harmonic vibrations (by finite differences), the dipoles, the Mayer bond orders and the Hirshfeld charges, whose free atoms are spherical, spin-restricted Hartree–Fock ones.", "energies": "Single points on those structures in def2-TZVPD, with no counterpoise correction. ωB97M-V is the main method, and each molecule has the spin that is lowest in it. Open shells are unrestricted, and so is a singlet saddle, pair's complex or molecule with a partly filled d shell, where ωB97X-D3(BJ) finds that lower. Those states were tested for stability only in that functional, from which the others start. The d⁰ molecules of Cr, Ru and Os were tested too, unless a doubt says otherwise, but are taken as open shells only where all four functionals prefer that by 8 kJ/mol or more, since exact exchange favours it. Other singlet molecules are restricted and untested. r²SCAN has no exact exchange, and usually puts barriers too low. Spin–orbit coupling is left out, but for the levels of free O, OH and halogen atoms, which are from separate first-order PBE0 runs in our DFT code.", "thermal_terms": "Ideal gases at 1 bar, of rigid rotors with unscaled harmonic vibrations, each in one conformer. The entropy of modes under about 100 cm⁻¹ is damped by Grimme's formula. All the methods share these terms."}, "known_errors": ["Against measurements on small molecules, ωB97M-V missed three of our five marks. Its reaction enthalpies are off by 7 kJ/mol on average (8%) in 27 cases with no transition metal, which passed, and by 20 (24%) in 14 with one, which missed. Its 16 rates of abstraction are off threefold on average, which passed. Its 12 other rates are off twentyfold, and their changes between like cases by 106%, which missed. The worst are its only two of transition metals: Ti(NMe2)4 with NH3 is ten million times too slow, for no known reason, and Fe(CO)4 with H2, which changes spin, 20,000 times too fast. Its 20 activation energies are off by 7 kJ/mol (42%), which missed. In that order CCSD(T), which lacks that Ti case, is off by 6%, 16%, elevenfold, eightfold and 21%. Four more cases have no calculated rate. Nearly all the rates are of silanes and germanes, and none is of Mo, W, Ru, Rh or Ir, nor of an exchange between centres, a silylation, an addition to an oxo or a transfer of O.", "In 47 random cases with a rate, most of them small, a separate search from other random starts gave one over ten times higher in 1 (2%), by 300,000 times, and over ten times lower in 2.", "DFT refines only the potential's lowest saddle for a stage, unless that fails. "], "molecules": {"Mo((CH3)3CN)2(N(CH3)2)2": {"spin": "singlet", "reacting_bonds": ["Mo–N 1.96 Å, order 0.81"], "charges_e": ["Mo +0.76"], "dipole_D": 0.44, "symmetry_number": 2}, "SiH2Cl2": {"spin": "singlet", "reacting_bonds": ["H–Si 1.47 Å, order 0.94"], "dipole_D": 1.23, "symmetry_number": 2}, "Mo((CH3)3CN)2(N(CH3)2)(SiHCl2)": {"spin": "singlet", "reacting_bonds": ["Mo–Si 2.46 Å, order 0.87"], "charges_e": ["Mo +0.59"], "dipole_D": 3.61, "symmetry_number": 1}, "HN(CH3)2": {"spin": "singlet", "reacting_bonds": ["H–N 1.01 Å, order 0.98"], "dipole_D": 1.07, "symmetry_number": 1}}, "reaction_enthalpy_at_298_K_kJ_mol": {"ωB97M-V": 0.4, "PW6B95-D3(BJ)": -0.6, "PBE0-D3(BJ)": -1.4, "r²SCAN-D4": 15.5, "range": "16.9 kJ/mol, of values near zero", "signs": "too near zero to tell"}, "of_which_zero_point_kJ_mol": 10.5, "reaction_entropy_at_298_K_J_mol_K": -10.3, "ωB97M-V_reaction_free_energy_at_1_bar_kJ_mol": {"100 °C": 4.3, "200 °C": 5.4, "300 °C": 6.6, "400 °C": 7.9}, "paths": [{"whole_spin": "singlet", "tries": 320, "path": "The lowest found, which DFT didn't confirm whole, so it has no rate. A lower one may exist.", "stages": [{"no_saddle_in_DFT": "The potential has one between the reactants' complex and an intermediate. Its run crashed, or ran out of time or memory."}, {"imaginary_mode_cm-1": "64i", "enthalpy_over_the_free_reactants_at_298_K_kJ_mol": {"ωB97M-V": 74.4, "PW6B95-D3(BJ)": 70.4, "PBE0-D3(BJ)": 63.4, "r²SCAN-D4": 80.3, "range": "16.9 kJ/mol, 23% of their mean size", "signs": "agree"}, "of_which_zero_point_kJ_mol": 14.3, "entropy_at_298_K_J_mol_K": -201.2, "parting": ["Mo–N 2.15 Å, order 0.55", "H–Si 2.27 Å, order 0.38"], "forming": ["Mo–Si 3.74 Å, order 0.16", "H–N 1.06 Å, order 0.76"], "charge_on_the_first_reactants_atoms_e": 0.48, "structure_Å": "Mo 0.00 0.00 0.00; C -1.37 2.22 2.84; H -1.23 1.31 3.45; H -0.39 2.69 2.68; H -2.00 2.92 3.41; C -2.03 1.88 1.50; C -3.37 1.15 1.72; H -4.07 1.80 2.26; H -3.81 0.88 0.75; H -3.21 0.24 2.31; C -2.25 3.15 0.66; H -1.28 3.64 0.45; H -2.73 2.89 -0.30; H -2.89 3.86 1.20; N -1.18 0.99 0.74; C 3.64 -0.73 1.76; H 3.34 -1.78 1.84; H 4.10 -0.58 0.77; H 4.41 -0.53 2.53; C 2.43 0.20 1.94; C 1.79 -0.02 3.32; H 1.47 -1.07 3.43; H 2.51 0.20 4.12; H 0.91 0.62 3.44; C 2.85 1.67 1.77; H 3.28 1.83 0.77; H 3.60 1.94 2.53; H 1.97 2.32 1.89; N 1.48 -0.11 0.90; C 1.73 0.44 -2.34; H 2.31 -0.27 -1.75; H 2.31 1.38 -2.44; H 1.58 0.02 -3.35; N 0.43 0.70 -1.73; C -0.35 1.68 -2.47; H -0.52 1.33 -3.50; H 0.20 2.64 -2.51; H -1.33 1.83 -2.00; C 0.11 -2.90 -0.74; H 1.16 -2.91 -0.40; H -0.28 -3.93 -0.74; H 0.06 -2.51 -1.77; N -0.69 -2.03 0.13; C -0.86 -2.56 1.49; H 0.12 -2.63 1.99; H -1.50 -1.89 2.07; H -1.32 -3.57 1.46; Cl -3.83 0.83 -2.20; Si -2.93 -1.11 -2.03; H -1.63 -1.89 -0.34; H -4.11 -1.90 -2.54; Cl -1.73 -1.24 -3.82"}], "lowest_complexes_found": [{"what": "the products' complex", "enthalpy_over_the_free_reactants_at_298_K_kJ_mol": {"ωB97M-V": -45.9, "PW6B95-D3(BJ)": -46.6, "PBE0-D3(BJ)": -49.5, "r²SCAN-D4": -29.8, "range": "19.7 kJ/mol, 46% of their mean size", "signs": "agree"}, "entropy_at_298_K_J_mol_K": -211.8, "parting": ["Mo–N 2.38 Å, order 0.37", "H–Si 2.83 Å, order 0.00"], "forming": ["Mo–Si 2.52 Å, order 0.87", "H–N 1.02 Å, order 0.93"], "charge_on_the_first_reactants_atoms_e": 0.13}, {"what": "the reactants' complex", "enthalpy_over_the_free_reactants_at_298_K_kJ_mol": {"ωB97M-V": -31.6, "PW6B95-D3(BJ)": -33.2, "PBE0-D3(BJ)": -29.4, "r²SCAN-D4": -21.4, "range": "11.8 kJ/mol, 41% of their mean size", "signs": "agree"}, "entropy_at_298_K_J_mol_K": -213.6, "parting": ["Mo–N 2.11 Å, order 0.54", "H–Si 1.48 Å, order 0.89"], "forming": ["Mo–Si 3.32 Å, order 0.06", "H–N 2.42 Å, order 0.00"], "other_bonds_between_the_two": ["Mo–Cl 3.23 Å, order 0.19", "N–Si 2.06 Å, order 0.54"], "charge_on_the_first_reactants_atoms_e": 0.29}, {"what": "an intermediate that of the reacting bonds has only the old Mo–N and the new H–N", "enthalpy_over_the_free_reactants_at_298_K_kJ_mol": {"ωB97M-V": 37.8, "PW6B95-D3(BJ)": 26.6, "PBE0-D3(BJ)": 40.0, "r²SCAN-D4": 56.1, "range": "29.5 kJ/mol, 74% of their mean size", "signs": "agree"}, "entropy_at_298_K_J_mol_K": -206.9, "parting": ["Mo–N 2.28 Å, order 0.41", "H–Si 2.87 Å, order 0.00"], "forming": ["Mo–Si 3.17 Å, order 0.20", "H–N 1.02 Å, order 0.91"], "other_bonds_between_the_two": ["Mo–Cl 2.81 Å, order 0.39", "Mo–H 2.08 Å, order 0.26"], "charge_on_the_first_reactants_atoms_e": 0.32}]}], "doubts": ["Some of these results are doubtful; see the notes after them."], "notes_on_the_results": {"doubts": ["On the potential the singlet saddle's descent towards the reactants stops in a strained form, about 52 kJ/mol over them. The way between the two wasn't sought, so the barrier may be higher."]}, "run_times": ["search over shapes, conformers and spins, with the learned potential OrbMol-v2, 2 runs (42 to 47 atoms): 303 to 395 s each on 16 vCPUs (AMD EPYC).", "ωB97X-D3(BJ) relaxations and vibrations, and single points in four functionals, in PySCF, 2 runs (42 to 47 atoms): 6,941 to 9,578 s each on 32 vCPUs (AMD EPYC, Intel Xeon).", "search over shapes, conformers and spins, with the learned potential OrbMol-v2, 2 runs (5 to 10 atoms): 13 to 25 s each on 4 vCPUs (AMD EPYC, Intel Xeon).", "ωB97X-D3(BJ) relaxations and vibrations, and single points in four functionals, in PySCF, 2 runs (5 to 10 atoms): 66 to 95 s each on 4 vCPUs (AMD EPYC).", "search for a reaction's path, with the learned potential OrbMol-v2 (52 atoms): 7,488 s on 16 vCPUs (AMD EPYC).", "a saddle search in PySCF, with no result as it passed its time limit: 60,004 s on 32 vCPUs (Intel Xeon).", "a saddle search in PySCF, with no result as it passed its time limit: 60,004 s on 60 vCPUs (AMD EPYC).", "ωB97X-D3(BJ) saddle search and vibrations, and single points in four functionals, in PySCF (52 atoms): 27,427 s on 32 vCPUs (AMD EPYC).", "ωB97X-D3(BJ) relaxation of a complex, its vibrations, and single points in four functionals, in PySCF, 3 runs (52 atoms): 35,669 to 47,512 s each on 32 vCPUs (AMD EPYC, Intel Xeon).", "search for a reaction's path, with the learned potential OrbMol-v2 (52 atoms): 6,066 s on 32 vCPUs (AMD EPYC)."]}